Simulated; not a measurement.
{"series": "Ordered monolayers: R–PO(OH)₂ → RPO₃H* + H*; bare GaN(10-10); 2.03 molecules per nm²", "what_changes": "the tail", "about": "These values are gathered from the members' own records, and the series may have further members that aren't given here. A pair of members is compared in the methods that have both. The methods disagree on it if two put it in opposite orders, each by more than any stated margin, and it's otherwise too close to tell if one is within that margin. Signs are counted likewise. A percentage is null where the mean size is within the margin. Agreement between methods doesn't show that they're right.", "quantities": [{"quantity": "the energy of the equation, per molecule, in eV", "methods_and_checks": ["Plane-wave PAW DFT in VASP 6.6.1, at 0 K with no vibrations. rev-vdW-DF2 relaxed the structures, and r²SCAN+rVV10, optB88-vdW and BEEF-vdW are single points on those. These calculations missed our marks against measured monolayers, as their changes of work function are off by 69 to 87%, mostly too negative, and their energies are unchecked. A second, harder search of 55 random layers found a packing over 0.1 eV lower for 3 of them, by up to 0.3 eV (16%). It moved their changes of work function, which depend strongly on the packing, by about 0.14 eV (12%) on average, and by up to 1.6 eV."], "members": [{"member": "R = 1H,1H,2H,2H-perfluorohexyl", "note": "Protons moved as it relaxed. In each cell the molecules have given 2 to the face, where by the equation they give 1. The values are of the relaxed structure.", "rev-vdW-DF2": -5.58, "r²SCAN+rVV10": -6.1, "optB88-vdW": -5.98, "BEEF-vdW": -5.3}, {"member": "R = 1H,1H,2H,2H-perfluorodecyl", "note": "Protons moved as it relaxed. In each cell the molecules have given 2 to the face, where by the equation they give 1. The values are of the relaxed structure.", "rev-vdW-DF2": -5.8, "r²SCAN+rVV10": -6.37, "optB88-vdW": -6.38, "BEEF-vdW": -5.63}], "agreement": {"margin": 0.1, "all methods": {"on_each_member's_sign": {"agree": 2, "disagree": 0}, "on_each_pair's_order": {"agree": 1, "disagree": 0}}, "r²SCAN+rVV10 against rev-vdW-DF2": {"on_each_member's_sign": {"agree": 2, "disagree": 0}, "on_each_pair's_order": {"agree": 1, "disagree": 0}, "mean_difference": -0.545, "mean_absolute_difference_as_percent_of_the_mean_size": 9.6, "mean_absolute_difference_in_changes_between_members_as_percent_of_their_mean_size": 22.7}, "optB88-vdW against rev-vdW-DF2": {"on_each_member's_sign": {"agree": 2, "disagree": 0}, "on_each_pair's_order": {"agree": 1, "disagree": 0}, "mean_difference": -0.49, "mean_absolute_difference_as_percent_of_the_mean_size": 8.6, "mean_absolute_difference_in_changes_between_members_as_percent_of_their_mean_size": 81.8}, "BEEF-vdW against rev-vdW-DF2": {"on_each_member's_sign": {"agree": 2, "disagree": 0}, "on_each_pair's_order": {"agree": 1, "disagree": 0}, "mean_difference": 0.225, "mean_absolute_difference_as_percent_of_the_mean_size": 4.0, "mean_absolute_difference_in_changes_between_members_as_percent_of_their_mean_size": 50.0}}}, {"quantity": "the change of work function, in eV", "methods_and_checks": ["Plane-wave PAW DFT in VASP 6.6.1, at 0 K with no vibrations. rev-vdW-DF2 relaxed the structures, and r²SCAN+rVV10, optB88-vdW and BEEF-vdW are single points on those. These calculations missed our marks against measured monolayers, as their changes of work function are off by 69 to 87%, mostly too negative, and their energies are unchecked. A second, harder search of 55 random layers found a packing over 0.1 eV lower for 3 of them, by up to 0.3 eV (16%). It moved their changes of work function, which depend strongly on the packing, by about 0.14 eV (12%) on average, and by up to 1.6 eV."], "members": [{"member": "R = 1H,1H,2H,2H-perfluorohexyl", "note": "Protons moved as it relaxed. In each cell the molecules have given 2 to the face, where by the equation they give 1. The values are of the relaxed structure.", "rev-vdW-DF2": 1.08, "r²SCAN+rVV10": 1.17, "optB88-vdW": 1.09, "BEEF-vdW": 1.21}, {"member": "R = 1H,1H,2H,2H-perfluorodecyl", "note": "Protons moved as it relaxed. In each cell the molecules have given 2 to the face, where by the equation they give 1. The values are of the relaxed structure.", "rev-vdW-DF2": 0.59, "r²SCAN+rVV10": 0.69, "optB88-vdW": 0.61, "BEEF-vdW": 0.73}], "agreement": {"margin": 0.3, "all methods": {"on_each_member's_sign": {"agree": 2, "disagree": 0}, "on_each_pair's_order": {"agree": 1, "disagree": 0}}, "r²SCAN+rVV10 against rev-vdW-DF2": {"on_each_member's_sign": {"agree": 2, "disagree": 0}, "on_each_pair's_order": {"agree": 1, "disagree": 0}, "mean_difference": 0.095, "mean_absolute_difference_as_percent_of_the_mean_size": 11.4, "mean_absolute_difference_in_changes_between_members_as_percent_of_their_mean_size": 2.0}, "optB88-vdW against rev-vdW-DF2": {"on_each_member's_sign": {"agree": 2, "disagree": 0}, "on_each_pair's_order": {"agree": 1, "disagree": 0}, "mean_difference": 0.015, "mean_absolute_difference_as_percent_of_the_mean_size": 1.8, "mean_absolute_difference_in_changes_between_members_as_percent_of_their_mean_size": 2.0}, "BEEF-vdW against rev-vdW-DF2": {"on_each_member's_sign": {"agree": 2, "disagree": 0}, "on_each_pair's_order": {"agree": 1, "disagree": 0}, "mean_difference": 0.135, "mean_absolute_difference_as_percent_of_the_mean_size": 16.2, "mean_absolute_difference_in_changes_between_members_as_percent_of_their_mean_size": 2.0}}}]}